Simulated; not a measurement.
{"property": "segregation of a dopant, solute or vacancy to a planar fault", "host": "InAs", "host_structure": "zinc-blende", "fault": "antiphase boundary on (1 1 0)", "guest": "Fe on a site of In, neutral", "series": ["Guests on sites of In at the antiphase boundary on (1 1 0) in zinc-blende InAs"], "definition": "A segregation energy is that of the cell with the guest at a site, less that with it at the reference, 7.5 Å from the fault's middle. A negative one means that the fault binds the guest. The two elements change places across the boundary, so that as built like atoms bond, as many of each. As the clean fault relaxed, its two sides moved 0.6 Å sideways from the ideal structure's. The record is for this charge alone, which needn't be the stable one.", "method": "r²SCAN, with plane waves and PAW, in a fixed periodic cell of 128 sites, in which the faults lie 17 Å apart and the guest 10.6 Å from its images. The learned potential PET-MAD, which knows no charge, relaxed 16 starts, with the guest or its neighbours pushed off each site. r²SCAN relaxed every atom, from each ideal site, shaken and without symmetry. The plane waves faded out smoothly about a cutoff of 510 eV, with Gaussian smearing of 0.01 eV, and energies are taken to zero width. The k-mesh was 2×2×1, shifted off Γ. The DFT code's search for lower electronic states ran on each final structure, and included magnetic ones. HSE06 and PBEsol repeated the main sites as single points on r²SCAN's structures, at 390 and 390 eV. The structures were scaled by 0.996 for PBEsol, which brings the pure host to that functional's own volume. There is no spin–orbit coupling, and no vibration or temperature. Neighbours are listed out to 3.23 Å, or to 1.22 times the nearest one's distance if that is more.", "known_errors": "No segregation energy has been checked against a measurement. Wider or longer cells moved ten guests' energies by 0.003 eV (3%) on average, and at most by 0.019. A search with about three times the starts, and harder shakes, changed one of 32 cases drawn at random by over 0.01 eV: an interstitial H, by 0.08. None of those guests had a lone pair.", "doubts": ["Some of these results are doubtful; see the notes after them."], "lowest_site_near_the_fault": {"height_ang": -3.22, "segregation_energy_eV": {"r2SCAN": -0.025, "HSE06": -0.016, "PBEsol": -0.029}}, "sites": [{"height_ang": -1.04, "segregation_energy_eV": {"HSE06": 0.007}, "r2SCAN": {"without_the_guest": {"neighbours_ang": "1 As at 2.645, 2 As at 2.674, 1 In at 2.766", "bader_charge_e": 0.59}, "neighbours_ang": "1 As at 2.423, 2 As at 2.463, 1 In at 2.732", "move_off_the_site_ang": 0.23, "bader_charge_e": 0.68, "moment_muB": 3.63, "gap_on_a_mesh_that_misses_the_band_edges_eV": 0.44}}, {"height_ang": -3.22, "segregation_energy_eV": {"r2SCAN": -0.025, "HSE06": -0.016, "PBEsol": -0.029}, "r2SCAN": {"without_the_guest": {"neighbours_ang": "2 As at 2.641, 1 As at 2.658, 1 As at 2.696", "bader_charge_e": 0.84}, "neighbours_ang": "2 As at 2.453, 1 As at 2.465, 1 As at 2.523", "move_off_the_site_ang": 0.01, "bader_charge_e": 0.85, "moment_muB": 3.64, "gap_on_a_mesh_that_misses_the_band_edges_eV": 0.55}}, {"height_ang": -5.46, "segregation_energy_eV": {"r2SCAN": -0.048}, "r2SCAN": {"without_the_guest": {"neighbours_ang": "2 As at 2.638, 2 As at 2.645", "bader_charge_e": 0.84}, "neighbours_ang": "1 As at 2.448, 3 As at 2.461", "move_off_the_site_ang": 0.03, "bader_charge_e": 0.86, "moment_muB": 3.65, "gap_on_a_mesh_that_misses_the_band_edges_eV": 0.58}}, {"height_ang": -7.54, "role": "the reference", "stands_at_eV": 0.0, "r2SCAN": {"without_the_guest": {"neighbours_ang": "3 As at 2.647, 1 As at 2.651", "bader_charge_e": 0.84}, "neighbours_ang": "3 As at 2.461, 1 As at 2.467", "move_off_the_site_ang": 0.02, "bader_charge_e": 0.86, "moment_muB": 3.66, "gap_on_a_mesh_that_misses_the_band_edges_eV": 0.58}}], "relaxation_volume_at_the_reference_from_the_cell's_pressure_r2SCAN_ang3": -14.2, "clean_fault_r2SCAN": {"energy_mJ_per_m2": 436, "expansion_along_the_normal_ang": 0.04, "volume_for_each_site_ang3": 28.57}, "perfect_crystal_r2SCAN": {"space_group": "F-43m (216)", "unstrained_cell_to_which_the_indices_refer": {"a_ang": 6.109, "b_ang": 6.109, "c_ang": 6.109, "alpha": 90.0, "beta": 90.0, "gamma": 90.0}, "bulk_modulus_at_fixed_shape_and_sites_GPa": 57, "unstrained_gap_eV": 0.09}, "structures_r2SCAN": {"about": "The atoms are those nearest the guest, in Å from it, with z along the fault's normal.", "cell_ang": [[8.64, -6.109, 0.0], [8.64, 6.109, 0.0], [0.0, 0.0, 34.639]], "at_a_height_of_-1.04_ang": ["Fe 0.000 0.000 0.000", "As -0.001 -1.471 -1.926", "As 2.069 1.329 0.133", "As -2.069 1.329 0.133", "In -0.001 -1.845 2.016", "As 2.147 2.524 2.274", "As -2.148 2.525 2.274", "In 0.000 -0.049 -4.188", "In 2.151 3.014 -1.989", "In -2.153 3.014 -1.989", "In 2.152 -3.038 -1.989", "In -2.153 -3.038 -1.989", "In 4.300 -0.179 0.166", "In -4.300 -0.179 0.166", "As 0.000 -0.633 4.412", "As -2.122 -3.524 2.254", "As 2.120 -3.524 2.254", "In 0.000 4.121 2.241"], "at_the_reference": ["Fe 0.000 0.000 0.000", "As 0.000 -1.438 -1.994", "As -2.017 1.410 -0.050", "As 2.018 1.410 -0.050", "As 0.000 -1.420 2.017", "In -2.131 -3.014 2.068", "In 2.131 -3.014 2.068", "In 0.000 -0.009 -4.233", "In -2.144 3.018 2.062", "In 2.143 3.017 2.062", "In 0.000 0.012 4.276", "In 4.283 0.006 0.019", "In -4.283 0.006 0.020", "In -2.146 3.018 -2.171", "In 2.146 3.018 -2.171", "In 2.134 -3.024 -2.183", "In -2.134 -3.024 -2.184"]}, "notes_on_the_results": {"doubts": ["In HSE06 the DFT code warned of lower_energy_magnetic_state.", "The two farthest sites differ by 0.048 eV, or 35% of the largest energy near the fault, so the reference is that uncertain."]}, "run_times": ["r²SCAN relaxation of the perfect crystal, in the DFT code (2 atoms): 10 s on 8 vCPUs (AMD EPYC).", "a search of a boundary's structures on the learned potential PET-MAD (32 atoms): 30 s on 16 vCPUs (AMD EPYC).", "r²SCAN relaxation of a fault, with single points of it and of the perfect crystal, in the DFT code (32 atoms): 606 s on 16 vCPUs (AMD EPYC 9755).", "a search of a guest's sites and forms on the learned potential PET-MAD (128 atoms): 56 s on 16 vCPUs (Intel Xeon).", "r²SCAN runs of the wide cell without a guest, in the DFT code, 2 runs (128 atoms): 40 to 507 s each on 16 vCPUs (Intel Xeon).", "r²SCAN relaxation and single point of a guest at one site, in the DFT code, 4 runs (128 atoms): 803 to 3,241 s each on 16 vCPUs (Intel Xeon).", "HSE06 single points on r²SCAN's structures, in the DFT code (128 atoms): 6,927 s on 32 vCPUs (AMD EPYC 9755).", "PBEsol search for the perfect crystal's volume, in the DFT code (2 atoms): 4 s on 8 vCPUs (AMD EPYC).", "PBEsol single points on r²SCAN's structures, in the DFT code, 3 runs (128 atoms): 261 to 462 s each on 16 vCPUs (AMD EPYC, Intel Xeon)."]}